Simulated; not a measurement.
{"series": "Diffusion of O along interfaces of Co (hcp)", "what_changes": "the liner or cap", "about": "These values are gathered from the members' own records, and the series may have further members that aren't given here. A pair of members is compared in the methods that have both. The methods disagree on it if two put it in opposite orders, each by more than any stated margin, and it's otherwise too close to tell if one is within that margin. Signs are counted likewise. A percentage is null where the mean size is within the margin. Agreement between methods doesn't show that they're right.", "quantities": [{"quantity": "activation energy in the easiest direction, in eV", "methods_and_checks": ["Each activation energy counts from the lowest state in its own cell, so an interface that binds the mover can have a higher one than the crystal and still carry more. H, B, C, N and O were made to travel only as interstitials. Guests weren't tried inside the liner or cap. This sort missed its lab check, of activation energies along wires' interfaces. Differences between liners or caps were off by 0.39 eV, or 128% of their measured size. Real liners and caps are often amorphous, and ours are crystals."], "members": [{"member": "coincidence interface of hcp Co(0001) with N-terminated TiN(111)"}, {"member": "coincidence interface of hcp Co(0001) with Ta-terminated WC-type TaN(0001)"}, {"member": "coincidence interface of hcp Co(0001) with Ti-terminated TiN(111)"}, {"member": "coincidence interface of hcp Co(0001) with β-Si3N4(0001)"}]}, {"quantity": "segregation energy of the lowest state, in eV (negative where it's bound)", "methods_and_checks": ["Each activation energy counts from the lowest state in its own cell, so an interface that binds the mover can have a higher one than the crystal and still carry more. H, B, C, N and O were made to travel only as interstitials. Guests weren't tried inside the liner or cap. This sort missed its lab check, of activation energies along wires' interfaces. Differences between liners or caps were off by 0.39 eV, or 128% of their measured size. Real liners and caps are often amorphous, and ours are crystals."], "members": [{"member": "coincidence interface of hcp Co(0001) with N-terminated TiN(111)"}, {"member": "coincidence interface of hcp Co(0001) with Ta-terminated WC-type TaN(0001)"}, {"member": "coincidence interface of hcp Co(0001) with Ti-terminated TiN(111)"}, {"member": "coincidence interface of hcp Co(0001) with β-Si3N4(0001)"}]}, {"quantity": "activation energy in the easiest direction less the perfect crystal's, in eV", "methods_and_checks": ["Each activation energy counts from the lowest state in its own cell, so an interface that binds the mover can have a higher one than the crystal and still carry more. H, B, C, N and O were made to travel only as interstitials. Guests weren't tried inside the liner or cap. This sort missed its lab check, of activation energies along wires' interfaces. Differences between liners or caps were off by 0.39 eV, or 128% of their measured size. Real liners and caps are often amorphous, and ours are crystals."], "members": [{"member": "coincidence interface of hcp Co(0001) with N-terminated TiN(111)"}, {"member": "coincidence interface of hcp Co(0001) with Ta-terminated WC-type TaN(0001)"}, {"member": "coincidence interface of hcp Co(0001) with Ti-terminated TiN(111)"}, {"member": "coincidence interface of hcp Co(0001) with β-Si3N4(0001)"}]}, {"quantity": "activation energy of that mover's dilute flux in the easiest direction less the perfect crystal's, in eV (with the segregation energy counted)", "methods_and_checks": ["Each activation energy counts from the lowest state in its own cell, so an interface that binds the mover can have a higher one than the crystal and still carry more. H, B, C, N and O were made to travel only as interstitials. Guests weren't tried inside the liner or cap. This sort missed its lab check, of activation energies along wires' interfaces. Differences between liners or caps were off by 0.39 eV, or 128% of their measured size. Real liners and caps are often amorphous, and ours are crystals."], "members": [{"member": "coincidence interface of hcp Co(0001) with N-terminated TiN(111)"}, {"member": "coincidence interface of hcp Co(0001) with Ta-terminated WC-type TaN(0001)"}, {"member": "coincidence interface of hcp Co(0001) with Ti-terminated TiN(111)"}, {"member": "coincidence interface of hcp Co(0001) with β-Si3N4(0001)"}]}]}